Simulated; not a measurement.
{"formula": "Mo6PtGe", "space_group": "Pm-3", "property": "orbital make-up of the electronic states", "method": {"name": "r²SCAN, with Löwdin's projections of the states", "program": "our DFT code", "known_error": "In our tests on 61 crystals, our DFT code and VASP agreed within 0.05 eV on a centre and 1 point on a share nine times in ten, but another choice of orbitals often changes a share by 10 to 60% of itself, and typically moves a centre by 0.1 eV, or by 0.3 for an early metal's d and 0.7 for a metal's p."}, "notes": ["Our DFT code projects the states on free atoms' orbitals, made orthogonal by Löwdin's method, and our own script averages over energy, so counts and shares are approximate.", "A shell's centre is the mean energy of the middle 80% of its filled states, over all its element's atoms, and its marks are the means around their 10% and 90% points. Its count includes its share of the bonds, so a formally empty shell has one too.", "Energies are from the Fermi level, and states are counted down to −12 eV, or −17 for Mo 4d, Ge 4s and Ge 4p. A shell may have gaps between its marks, so its centre is a mean and needn't be a level. Weight in a distant band can pull a mark far out, and the centre too.", "Densities of states are of both spins, and are converged to about 5%, except beside narrow peaks and in dips. Those at the Fermi level are averaged over about 0.1 eV, so beside a steep edge they take in its tail.", "The rest of the states lies in shells that aren't named, such as most elements' outer s, or in no orbital, as between the atoms. Most metals' empty p shells aren't projected on, so their neighbours' counts and shares take in part of that weight.", "These states are calculated without spin–orbit coupling, which would split Pt 5d."], "values": {"filled_shells": {"Mo 4d": {"electrons_per_atom": 5.2, "centre_eV": -2.8, "lower_mark_eV": -5.4, "upper_mark_eV": -0.7}, "Pt 5d": {"electrons_per_atom": 8.7, "centre_eV": -4.48, "lower_mark_eV": -5.7, "upper_mark_eV": -1.6}, "Ge 4s": {"electrons_per_atom": 1.2, "centre_eV": -10.08, "lower_mark_eV": -10.6, "upper_mark_eV": -5.3}, "Ge 4p": {"electrons_per_atom": 2.9, "centre_eV": -4.32, "lower_mark_eV": -5.9, "upper_mark_eV": -1.4}}, "states_at_the_fermi_level_per_eV_per_atom": 0.46, "mean_states_per_eV_per_atom_in_ranges_from_the_fermi_level": {"−1.5 to 0 eV": 0.85, "−0.3 to 0 eV": 0.48, "0 to 0.3 eV": 0.41, "0 to 1.5 eV": 0.68}, "shares_at_the_fermi_level_percent": {"Mo 4d": 79, "Pt 5d": 11, "Ge 4p": 4, "the rest": 6}, "states_at_the_fermi_level_per_eV_per_atom_of_its_element": {"Mo 4d": 0.49, "Pt 5d": 0.42, "Ge 4s": 0.005, "Ge 4p": 0.13}}, "structure": {"cell": {"a": 4.962}, "sites": [["Mo", "6f", 0.2546, 0, 0.5], ["Pt", "1a", 0, 0, 0], ["Ge", "1b", 0.5, 0.5, 0.5]], "relaxed_in": "r²SCAN", "starting_structure": "a guess, made by putting other elements into another crystal's structure, and relaxing or resizing it with learned potentials"}, "ground_state": {"method": "r²SCAN", "program": "our DFT code", "energy_above_hull_meV_per_atom": 9, "magnetic_order": "none"}, "notes_on_the_results": {"notes": ["Within 1.5 eV of the Fermi level the density of states, per eV and atom and averaged over about 0.1 eV, is highest (1.59) at −0.70 eV. It stays above half of that from −1.08 to −0.43 eV. Within 1.5 eV of the Fermi level it is lowest (0.38) at +0.20 eV."]}, "run_times": {"this_property": ["Our DFT code, r²SCAN single point with density of states (8 atoms, 7×7×7 k-mesh, 13×13×13 k-mesh for the density of states): 22 s on 4 vCPUs (AMD EPYC)."]}}